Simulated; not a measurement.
{"series": "Clusters of 5 atoms on θ-TaN(0001), with a full layer of NH in the places of the next N", "what_changes": "the metal", "about": "These values are gathered from the members' own records, and the series may have further members that aren't given here. A pair of members is compared in the methods that have both. The methods disagree on it if two put it in opposite orders, each by more than any stated margin, and it's otherwise too close to tell if one is within that margin. Signs are counted likewise. A percentage is null where the mean size is within the margin. Agreement between methods doesn't show that they're right.", "quantities": [{"quantity": "heaped less flat, for the whole cluster (positive if flat is lower), in eV", "methods_and_checks": ["Slab DFT in our DFT code, on the lowest flat and heaped clusters that a search with learned potentials and DFT found. Each semilocal method relaxed those, and any hybrid's or VASP's values are single points. A positive binding is a gain. One that breaks or much stretches a bond of the slab counts as reacted, and is used only where no other was found, or where most clusters react. A cluster is heaped if an atom sits on top of others, or stands over 1.2 Å above one and clearly further from the slab, so an upright one counts. Any other is called flat, and can be tilted, puckered or even three-dimensional. Either may be a saddle. This method missed our own marks against measurements. In r²SCAN+rVV10, dimers' binding on metals had a median error of 47% (0.09 eV; always guessing the measured median gives 34%), too strong in 6 of 14, with the right sign in 10 of 11 changes over 0.1 eV. Lone atoms' binding, nearly all on metals, had a median error of 26% (0.53 eV; always guessing the measured median gives 15%), too strong in 21 of 26, with the right sign in 48 of 62 changes over 0.1 eV. Whether the flat cluster of six is the lower gave the observed wetting in 50 of 59 pairs, and wrongly said 'wets' in 9 and 'does not wet' in 0, while guessing that metals alone are wetted gets 50. No nitride, silica or passivated face was among these. The search can miss a form's lowest cluster, and the slab, its mesh or a sheet's cell can be too small. A search of twice the effort from another seed, on 25 random pairs whose surface mostly stays intact, ended over 0.1 eV lower for 8 of 129 structures and as much higher for 1 (by at most 1.2 eV, or 11% of that one's binding against free atoms). It found 6 forms that the first hadn't, and missed 3. With a denser mesh (and a metal one layer thicker) or a wider sheet, the binding per atom of 12 clusters of four against free atoms moved by at most 0.09 eV (2%). Heaped less flat moved by at most 0.11 eV (10% of its mean size), but for one case whose new search missed the lowest heap, by 2.0 eV."], "members": [{"member": "Ag", "note": "In r²SCAN+rVV10 its lone adatom is another, from a wider search. Its own record lists doubts.", "PBEsol": -0.39, "RPBE": 0.31}, {"member": "Al", "note": "Its flat form's atoms differ in height by 0.9 Å, so that form isn't a level layer. A reacted structure lies 1.8 eV lower in PBEsol. Its own record lists doubts.", "PBEsol": -2.16, "r²SCAN+rVV10": -2.3, "RPBE": -2.67}, {"member": "Au", "note": "In r²SCAN+rVV10 its lone adatom is another, from a wider search. Its own record lists doubts.", "PBEsol": 0.32, "RPBE": 0.5}, {"member": "Co", "note": "A reacted structure lies 1.7 eV lower in PBEsol. Its own record lists doubts.", "PBEsol": -0.73, "r²SCAN+rVV10": -1.05}, {"member": "Cu", "note": "Its flat form's atoms differ in height by 1.5 Å, so that form isn't a level layer. A reacted structure lies 0.5 eV lower in PBEsol. Its own record lists doubts.", "PBEsol": -0.57}, {"member": "Mn", "note": "Its flat form's atoms differ in height by 1.0 Å, so that form isn't a level layer. A reacted structure lies 4.8 eV lower in PBEsol. In RPBE and r²SCAN+rVV10 a structure is from another search. Its own record lists doubts.", "PBEsol": -1.77, "r²SCAN+rVV10": 1.52, "RPBE": -1.75}, {"member": "Ru", "note": "A reacted structure lies 1.3 eV lower in PBEsol. Its own record lists doubts.", "PBEsol": -5.25}, {"member": "W", "note": "A reacted structure lies 6.8 eV lower in PBEsol. Its own record lists doubts.", "PBEsol": -5.49, "r²SCAN+rVV10": -4.97}, {"member": "Zn", "note": "Its own record lists doubts.", "PBEsol": -0.88, "r²SCAN+rVV10": -0.98, "RPBE": 0.13}]}, {"quantity": "binding per atom, against lone adatoms, in eV", "methods_and_checks": ["Slab DFT in our DFT code, on the lowest flat and heaped clusters that a search with learned potentials and DFT found. Each semilocal method relaxed those, and any hybrid's or VASP's values are single points. A positive binding is a gain. One that breaks or much stretches a bond of the slab counts as reacted, and is used only where no other was found, or where most clusters react. A cluster is heaped if an atom sits on top of others, or stands over 1.2 Å above one and clearly further from the slab, so an upright one counts. Any other is called flat, and can be tilted, puckered or even three-dimensional. Either may be a saddle. This method missed our own marks against measurements. In r²SCAN+rVV10, dimers' binding on metals had a median error of 47% (0.09 eV; always guessing the measured median gives 34%), too strong in 6 of 14, with the right sign in 10 of 11 changes over 0.1 eV. Lone atoms' binding, nearly all on metals, had a median error of 26% (0.53 eV; always guessing the measured median gives 15%), too strong in 21 of 26, with the right sign in 48 of 62 changes over 0.1 eV. Whether the flat cluster of six is the lower gave the observed wetting in 50 of 59 pairs, and wrongly said 'wets' in 9 and 'does not wet' in 0, while guessing that metals alone are wetted gets 50. No nitride, silica or passivated face was among these. The search can miss a form's lowest cluster, and the slab, its mesh or a sheet's cell can be too small. A search of twice the effort from another seed, on 25 random pairs whose surface mostly stays intact, ended over 0.1 eV lower for 8 of 129 structures and as much higher for 1 (by at most 1.2 eV, or 11% of that one's binding against free atoms). It found 6 forms that the first hadn't, and missed 3. With a denser mesh (and a metal one layer thicker) or a wider sheet, the binding per atom of 12 clusters of four against free atoms moved by at most 0.09 eV (2%). Heaped less flat moved by at most 0.11 eV (10% of its mean size), but for one case whose new search missed the lowest heap, by 2.0 eV."], "members": [{"member": "Ag", "note": "In r²SCAN+rVV10 its lone adatom is another, from a wider search. Its own record lists doubts.", "PBEsol": 1.21, "r²SCAN+rVV10": 1.15, "RPBE": 0.92}, {"member": "Al", "note": "Its flat form's atoms differ in height by 0.9 Å, so that form isn't a level layer. A reacted structure lies 1.8 eV lower in PBEsol. Its own record lists doubts.", "PBEsol": -0.47, "RPBE": -0.35}, {"member": "Au", "note": "In r²SCAN+rVV10 its lone adatom is another, from a wider search. Its own record lists doubts.", "PBEsol": 0.93, "r²SCAN+rVV10": 0.99, "RPBE": 0.82}, {"member": "Co", "note": "A reacted structure lies 1.7 eV lower in PBEsol. Its own record lists doubts.", "PBEsol": 0.2, "r²SCAN+rVV10": -0.09}, {"member": "Cu", "note": "Its flat form's atoms differ in height by 1.5 Å, so that form isn't a level layer. A reacted structure lies 0.5 eV lower in PBEsol. Its own record lists doubts.", "PBEsol": 0.44, "r²SCAN+rVV10": 0.5}, {"member": "Mn", "note": "Its flat form's atoms differ in height by 1.0 Å, so that form isn't a level layer. A reacted structure lies 4.8 eV lower in PBEsol. In RPBE and r²SCAN+rVV10 a structure is from another search. Its own record lists doubts.", "PBEsol": -0.16, "RPBE": -0.15}, {"member": "Ni", "note": "A reacted structure lies 2.0 eV lower in PBEsol. Its own record lists doubts.", "PBEsol": 0.18, "RPBE": 0.5}, {"member": "Pd", "note": "Its own record lists doubts.", "PBEsol": 1.18, "r²SCAN+rVV10": 1.1, "RPBE": 1.21}, {"member": "Pt", "note": "A reacted structure lies 2.2 eV lower in PBEsol. Its own record lists doubts.", "PBEsol": 1.83, "r²SCAN+rVV10": 1.8, "RPBE": 1.79}, {"member": "Re", "note": "A reacted structure lies 4.4 eV lower in PBEsol. Its own record lists doubts.", "PBEsol": 1.35, "r²SCAN+rVV10": 1.34}, {"member": "Rh", "note": "A reacted structure lies 1.6 eV lower in PBEsol. Its own record lists doubts.", "PBEsol": 1.36, "r²SCAN+rVV10": 1.41, "RPBE": 1.82}, {"member": "Ru", "note": "A reacted structure lies 1.3 eV lower in PBEsol. Its own record lists doubts.", "PBEsol": 1.23}, {"member": "W", "note": "A reacted structure lies 6.8 eV lower in PBEsol. Its own record lists doubts.", "PBEsol": 1.08, "r²SCAN+rVV10": 0.87}, {"member": "Zn", "note": "Its own record lists doubts.", "PBEsol": 0.45, "RPBE": 0.06}]}, {"quantity": "energy per atom over the bulk metal, in eV", "methods_and_checks": ["Slab DFT in our DFT code, on the lowest flat and heaped clusters that a search with learned potentials and DFT found. Each semilocal method relaxed those, and any hybrid's or VASP's values are single points. A positive binding is a gain. One that breaks or much stretches a bond of the slab counts as reacted, and is used only where no other was found, or where most clusters react. A cluster is heaped if an atom sits on top of others, or stands over 1.2 Å above one and clearly further from the slab, so an upright one counts. Any other is called flat, and can be tilted, puckered or even three-dimensional. Either may be a saddle. This method missed our own marks against measurements. In r²SCAN+rVV10, dimers' binding on metals had a median error of 47% (0.09 eV; always guessing the measured median gives 34%), too strong in 6 of 14, with the right sign in 10 of 11 changes over 0.1 eV. Lone atoms' binding, nearly all on metals, had a median error of 26% (0.53 eV; always guessing the measured median gives 15%), too strong in 21 of 26, with the right sign in 48 of 62 changes over 0.1 eV. Whether the flat cluster of six is the lower gave the observed wetting in 50 of 59 pairs, and wrongly said 'wets' in 9 and 'does not wet' in 0, while guessing that metals alone are wetted gets 50. No nitride, silica or passivated face was among these. The search can miss a form's lowest cluster, and the slab, its mesh or a sheet's cell can be too small. A search of twice the effort from another seed, on 25 random pairs whose surface mostly stays intact, ended over 0.1 eV lower for 8 of 129 structures and as much higher for 1 (by at most 1.2 eV, or 11% of that one's binding against free atoms). It found 6 forms that the first hadn't, and missed 3. With a denser mesh (and a metal one layer thicker) or a wider sheet, the binding per atom of 12 clusters of four against free atoms moved by at most 0.09 eV (2%). Heaped less flat moved by at most 0.11 eV (10% of its mean size), but for one case whose new search missed the lowest heap, by 2.0 eV."], "members": [{"member": "Ag", "note": "In r²SCAN+rVV10 its lone adatom is another, from a wider search. Its own record lists doubts.", "PBEsol": 1.37, "r²SCAN+rVV10": 1.39, "RPBE": 0.92}, {"member": "Al", "note": "Its flat form's atoms differ in height by 0.9 Å, so that form isn't a level layer. A reacted structure lies 1.8 eV lower in PBEsol. Its own record lists doubts.", "PBEsol": 0.5, "r²SCAN+rVV10": 0.36, "RPBE": 0.55}, {"member": "Au", "note": "In r²SCAN+rVV10 its lone adatom is another, from a wider search. Its own record lists doubts.", "PBEsol": 1.45, "r²SCAN+rVV10": 1.47, "RPBE": 0.87}, {"member": "Co", "note": "A reacted structure lies 1.7 eV lower in PBEsol. Its own record lists doubts.", "PBEsol": 2.01, "r²SCAN+rVV10": 2.03, "RPBE": 1.94}, {"member": "Cu", "note": "Its flat form's atoms differ in height by 1.5 Å, so that form isn't a level layer. A reacted structure lies 0.5 eV lower in PBEsol. Its own record lists doubts.", "PBEsol": 1.62, "r²SCAN+rVV10": 1.65}, {"member": "Ni", "note": "A reacted structure lies 2.0 eV lower in PBEsol. Its own record lists doubts.", "PBEsol": 2.0, "r²SCAN+rVV10": 1.96, "RPBE": 1.91}, {"member": "Pd", "note": "Its own record lists doubts.", "PBEsol": 1.95, "r²SCAN+rVV10": 1.97, "RPBE": 1.54}, {"member": "Pt", "note": "A reacted structure lies 2.2 eV lower in PBEsol. Its own record lists doubts.", "PBEsol": 2.31, "r²SCAN+rVV10": 2.31, "RPBE": 1.88}, {"member": "Re", "note": "A reacted structure lies 4.4 eV lower in PBEsol. Its own record lists doubts.", "PBEsol": 3.36, "r²SCAN+rVV10": 3.36}, {"member": "Rh", "note": "A reacted structure lies 1.6 eV lower in PBEsol. Its own record lists doubts.", "PBEsol": 2.65, "r²SCAN+rVV10": 2.56, "RPBE": 2.25}, {"member": "Ru", "note": "A reacted structure lies 1.3 eV lower in PBEsol. Its own record lists doubts.", "PBEsol": 2.87}, {"member": "W", "note": "A reacted structure lies 6.8 eV lower in PBEsol. Its own record lists doubts.", "PBEsol": 2.98, "r²SCAN+rVV10": 3.13}, {"member": "Zn", "note": "Its own record lists doubts.", "PBEsol": 1.0, "r²SCAN+rVV10": 1.02, "RPBE": 0.68}], "agreement": {"margin": 0.04, "r²SCAN+rVV10 against PBEsol": {"on_each_member's_sign": {"agree": 12, "disagree": 0}, "on_each_pair's_order": {"agree": 64, "disagree": 0, "too_close_to_tell": 2}, "mean_difference": 0.000833, "mean_absolute_difference_as_percent_of_the_mean_size": 2.4, "mean_absolute_difference_in_changes_between_members_as_percent_of_their_mean_size": 7.6}, "RPBE against PBEsol": {"on_each_member's_sign": {"agree": 9, "disagree": 0}, "on_each_pair's_order": {"agree": 32, "disagree": 2, "too_close_to_tell": 2}, "mean_difference": -0.3, "mean_absolute_difference_as_percent_of_the_mean_size": 18.4, "mean_absolute_difference_in_changes_between_members_as_percent_of_their_mean_size": 30.8}}}]}